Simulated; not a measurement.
{"series": "Thermal ALD from Mo(PF3)6 and SiHCl3 and then H2", "what_changes": "the film or its face", "about": "These values are gathered from the members' own records, and the series may have further members that aren't given here. A pair of members is compared in the methods that have both. The methods disagree on it if two put it in opposite orders, each by more than any stated margin, and it's otherwise too close to tell if one is within that margin. Signs are counted likewise. A percentage is null where the mean size is within the margin. Agreement between methods doesn't show that they're right.", "quantities": [{"quantity": "the width of the film's window of self-limited growth up to 400 °C, in K (25 for each temperature in it)", "methods_and_checks": ["Our own mean-field simulations of thermal ALD on one face of the film, every 25 °C from 50 to 650 °C, with rate constants from plane-wave DFT: rev-vdW-DF2's structures and vibrations, and each functional's single points. Doses are 10 Pa of the precursor for 2 s and 100 Pa of each co-reactant for 10 s. optB88-vdW is close kin to rev-vdW-DF2, and RPBE has no dispersion, which can give a molecule a false barrier to landing. The model has only the film's own surface and buries free carbon only where a quantity says so, so it can miss the decomposition that ends a real window. It assumes that by-products never return, so that an uphill cycle can run, that a dose of Si or B limits itself, and that just one layer of a compound film can react in a cycle, and mixes freely. It also assumes that H and a co-reactant's own species don't crowd the precursor's, though in DFT's layers they do. Many windows rest on that, so a note gives rev-vdW-DF2's value with shared crowding where it differs. Each cycle has its own list of steps, whose choice can change a carbon-bearing precursor's growth hundreds of times, and decide whether there is any. A full layer can jam, since a step's products need their whole size in it, which can give a false lack of growth. Growth can be very sensitive to those sizes: making one residue 7% smaller cut one cycle's a hundredfold, and giving fragments that differ only in H their own sizes, in place of one, moved some onsets by over 200 K, in several functionals alike. Growth counts as the film's where it's near its composition, the precursor doesn't go on depositing with its residues, and no one foreign solid stays favoured, with over one atom a nm² of its foreign elements on the face, through all the doses (in unlimited growth, the precursor's) of the last cycle, or of most of the last ones where they swing. One usually is after some dose, so a real film may be impure. Growth doesn't count as self-limited where a longer dose of the precursor, or of a co-reactant with Al or Zn, was found to raise the deposit steeply, to several layers. All four functionals put every checked deposition from a halide, a carbonyl or RuO4 too far uphill, by about half of its enthalpy's mean size, so a lack of growth, or etching, may be false even where they agree. This model missed our pass mark against published processes (70% of each outcome right, and temperatures within 50 K, better than guessing their median and 75% in order). So did an earlier version, whose cases guided its changes. It ran at its own doses, on flat faces, and is fitted to no case, but wasn't built blind to any. Growth counted, self-limited or not, at any temperature that the paper tried, unless one foreign solid stayed favoured. The figures are rev-vdW-DF2's. Its new cases are too few for a pass. Of 6 processes that grew the metal, it grew it in 3, but all of those are just old cases with one more dose. In 6 that grew an oxide or a nitride, it grew no metal, but nothing else either. For 7 precursors, its temperatures of decomposition were a mean 219 K from the published ones (42% of the absolute temperature; +162 K with its sign), or 120 K (23%; +40 K) if their carbon can become graphite, against 85 K for guessing their median. Many of the published ones are only upper bounds, and one is disputed. On the old cases, which are no test of the changes, it grew the metal in 19 of the 24 that did (RPBE in 4, and rev-vdW-DF2 in 2 if every adsorbate crowds every other), and wrongly in 3 of the 11 that didn't. It was off by 78 K (16%; +58 K) in 18 lowest reported temperatures of growth, against 47 K for guessing, and by 267 K (50%; +255 K) in 8 of decomposition, or 126 K (24%; +37 K) with graphite, against 86 K. Temperatures outside 50 to 650 °C count as those ends, and without graphite 9 of the 15 precursors didn't decompose below 650 °C. Most of the processes that grew the metal burn the ligands of Ru, Rh or Ir, and none confirms the model's growth from a chloride, or of a silicide or an aluminide. The model also missed our pass mark on published processes for Co, Cu, Ni, Pt, W and four nitrides, with no silicide or aluminide among them. They were listed beforehand, but the model was then changed after runs on closely related cycles, and a few weren't calculated. In rev-vdW-DF2 it grew the metal in 13 of 15 that did (7 if every adsorbate crowds every other, and 4 in RPBE), though two of those were only a Cu precursor's own decomposition. The count stayed at 13 until more of nitrogen's steps were added, which made it 14, but that came after these results had been seen, so the gain is no test. It grew the metal in just 2 of 12 more that had been set aside as poorer tests. It grew a conducting nitride in 2 of 10 that did, and only from 450 °C. Of 28 that gave an oxide, another nitride or nothing, it wrongly grew the conductor in 11 (4 with that crowding), and nothing in 14. With O₂ or O₃ as the only co-reactant, all 12 processes of Co, Cu, Ni and W really gave oxides, but it gave the metal in 7. It was off by a mean 122 K (23% of the absolute temperature; +89 K with its sign) in 11 lowest reported temperatures of growth, most of all on the nitrides, against 79 K for guessing their median. In 11 temperatures of decomposition, many only bounds and none on Cu or Ni, it was off by 264 K (51%; +264 K), or 135 K (26%; +84 K) with graphite, against 66 K. Those figures count as 650 °C the 2 that didn't grow below that, and the 7 that didn't decompose (1 with graphite)."], "members": [{"member": "Mo₃Si(110)", "rev-vdW-DF2": 0.0, "r²SCAN+rVV10": 0.0, "optB88-vdW": 0.0, "RPBE": 0.0}, {"member": "hexagonal MoSi₂(10-11)", "rev-vdW-DF2": 0.0, "r²SCAN+rVV10": 0.0, "optB88-vdW": 0.0, "RPBE": 0.0}, {"member": "tetragonal MoSi₂(110)", "rev-vdW-DF2": 0.0, "r²SCAN+rVV10": 0.0, "optB88-vdW": 0.0, "RPBE": 0.0}, {"member": "tetragonal MoSi₂(112)", "rev-vdW-DF2": 0.0, "r²SCAN+rVV10": 0.0, "optB88-vdW": 0.0, "RPBE": 0.0}], "agreement": {"margin": 25.0, "all methods but RPBE": {"on_each_member's_sign": {"agree": 0, "disagree": 0, "too_close_to_tell": 4}, "on_each_pair's_order": {"agree": 0, "disagree": 0, "too_close_to_tell": 6}}, "all methods": {"on_each_member's_sign": {"agree": 0, "disagree": 0, "too_close_to_tell": 4}, "on_each_pair's_order": {"agree": 0, "disagree": 0, "too_close_to_tell": 6}}, "r²SCAN+rVV10 against rev-vdW-DF2": {"on_each_member's_sign": {"agree": 0, "disagree": 0, "too_close_to_tell": 4}, "on_each_pair's_order": {"agree": 0, "disagree": 0, "too_close_to_tell": 6}, "mean_difference": 0.0, "mean_absolute_difference_as_percent_of_the_mean_size": null, "mean_absolute_difference_in_changes_between_members_as_percent_of_their_mean_size": null}, "optB88-vdW against rev-vdW-DF2": {"on_each_member's_sign": {"agree": 0, "disagree": 0, "too_close_to_tell": 4}, "on_each_pair's_order": {"agree": 0, "disagree": 0, "too_close_to_tell": 6}, "mean_difference": 0.0, "mean_absolute_difference_as_percent_of_the_mean_size": null, "mean_absolute_difference_in_changes_between_members_as_percent_of_their_mean_size": null}, "RPBE against rev-vdW-DF2": {"on_each_member's_sign": {"agree": 0, "disagree": 0, "too_close_to_tell": 4}, "on_each_pair's_order": {"agree": 0, "disagree": 0, "too_close_to_tell": 6}, "mean_difference": 0.0, "mean_absolute_difference_as_percent_of_the_mean_size": null, "mean_absolute_difference_in_changes_between_members_as_percent_of_their_mean_size": null}}}]}